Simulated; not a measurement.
{"formula": "LaMg4Zn8", "space_group": "I4/mmm", "property": "plasma frequency and Fermi velocity", "method": {"name": "r²SCAN", "program": "The DFT code and BoltzTraP2 26.3.1", "known_error": "In our tests on 28 metals, its plasma frequencies missed the measured ones by 13% in the median and were mostly too high, most of all in the magnets Fe and FeSn, at 1.7 and 2.6 times the measured."}, "notes": ["BoltzTraP2 interpolated the bands from 4284 irreducible k-points. The sums over the Fermi surface are at 300 K, without spin–orbit coupling. The plasma frequency is Drude's, unscreened. All electrons are taken to have one mean free path λ, which isn't calculated. Correlations that make electrons heavier are left out."], "structure": {"cell": {"a": 9.38, "c": 5.187}, "sites": [["La", "2a", 0, 0, 0], ["Mg", "8i", 0.3486, 0, 0], ["Zn", "8f", 0.25, 0.25, 0.25], ["Zn", "8j", 0.2866, 0.5, 0]], "relaxed_in": "r²SCAN", "starting_structure": "a guess, made by putting other elements into another crystal's structure, and relaxing or resizing it with learned potentials"}, "values": {"plasma_frequency_eV": 5.0, "rms_fermi_velocity_1e5_m_per_s": 8.5, "resistivity_times_mean_free_path_1e-16_ohm_m2": 18.1, "lowest_plasma_frequency_eV": 4.27, "highest_plasma_frequency_eV": 6.2, "resistivity_times_mean_free_path_along_best_axis_1e-16_ohm_m2": 12.3, "resistivity_times_mean_free_path_along_worst_axis_1e-16_ohm_m2": 23.5}, "ground_state": {"method": "r²SCAN", "program": "dft", "energy_above_hull_meV_per_atom": 0, "magnetic_order": "none"}, "notes_on_the_results": {"notes": ["The plasma frequency is 4.27 eV in the ab plane and 6.20 along c, with a root mean square of 5.00. On their own k-mesh, these sums have 0.23 states per eV and atom at the Fermi level.", "The resistivity times λ is 23.5 × 10⁻¹⁶ Ω m² in the ab plane and 12.3 along c, with a harmonic mean of 18.1."]}, "run_times": {"this_property": ["r²SCAN single point with band energies (13 atoms, 180 k-points, bands at 42 k-points): 21 s on 4 vCPUs (AMD EPYC).", "r²SCAN single point with band energies, 11 runs (13 atoms, 180 k-points): from 8 s (bands at 110 k-points) to 73 s (bands at 2,142 k-points) on 16 vCPUs (AMD EPYC), summing to 5.8 min.", "BoltzTraP2, band interpolation and Boltzmann transport, 5 runs (13 atoms): from 8 s (5 bands, 42 irreducible k-points) to 32 s (6 bands, 1,570 irreducible k-points) on 4 vCPUs (AMD EPYC), summing to 72 s.", "BoltzTraP2, band interpolation and Boltzmann transport (13 atoms, 6 bands, 4,284 irreducible k-points): 82 s on 32 vCPUs (AMD EPYC).", "Together these used 2.4 vCPU-hours."]}}